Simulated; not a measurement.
{"property": "nucleation of a metal on a surface: a small cluster, flat against heaped", "metal": "Mn", "atoms": 2, "substrate": "TiN(111), with a full layer of F in the places of the next N", "series": ["Mn clusters on TiN(111), with a full layer of F in the places of the next N, by the number of atoms", "Clusters of 2 atoms on TiN(111), with a full layer of F in the places of the next N, by the metal", "Clusters of 2 Mn atoms, by the substrate"], "slab": "The slab was cut from the bulk crystal, with 7 atomic layers, of which 4 are Ti. The lowest 3 are held at the bulk's places. A held layer of O covers its back. Its cell has 108 atoms. The full, ordered layer is an idealised ending.", "method": "Plane-wave PAW DFT, with a dipole correction, a 3×3 k-mesh and 0.15 eV of Gaussian smearing, from which the energies are extrapolated to none. r²SCAN+rVV10 (cutoff 570 eV) chose the structures. RPBE (510 eV) and PBEsol (510 eV) relaxed those again wherever they give a value, with no wider search. All are on r²SCAN+rVV10's lattice. In the DFT code each final energy had a search for lower electronic states with collinear spins, which doesn't try every magnetic order. There is no spin–orbit, zero-point or thermal term, and no vibrations were calculated. The free atom is in each method's lowest state, which needn't be the real atom's.", "search": "The learned potentials PET-MAD-S v1.6.0 and PET-OMat-S v1.0.0 (with D3) and a third one relaxed 350 random, grown and altered starts, and any that split or came within 4.3 Å of its periodic image was dropped. r²SCAN+rVV10 at 450 eV on a 2×2 k-mesh shifted off Γ began to relax 16 of their low structures, and went on with 9, of which 4 had the full settings. A potential also chose some of the relaxations' steps, but every structure here ends on DFT's own forces (at most 0.06 eV/Å, or 0.08 in the other relaxed methods).", "definitions": "A cluster is heaped if an atom sits on top of others, or stands over 1.2 Å above one and clearly further from the slab, so an upright one counts. Any other is called flat, and can be tilted, puckered or even three-dimensional. Either may be a saddle. One under which a bond of the slab has parted counts apart, as reacted. Reactions, alloying and defects weren't searched for. But for their difference, the energies are of the lower of flat and heaped, and a positive binding is a gain.", "known_errors": "This method missed our own marks against measurements. In r²SCAN+rVV10, dimers' binding on metals had a median error of 47% (0.09 eV; always guessing the measured median gives 34%), too strong in 6 of 14, with the right sign in 10 of 11 changes over 0.1 eV. Lone atoms' binding, nearly all on metals, had a median error of 26% (0.53 eV; always guessing the measured median gives 15%), too strong in 21 of 26, with the right sign in 48 of 62 changes over 0.1 eV. Whether the flat cluster of six is the lower gave the observed wetting in 50 of 59 pairs, and wrongly said 'wets' in 9 and 'does not wet' in 0, while guessing that metals alone are wetted gets 50. No nitride, silica or passivated face was among these. A search of twice the effort from another seed, on 25 random pairs of this sort, ended over 0.1 eV lower for 8 of 129 structures and as much higher for 1 (by at most 1.2 eV, or 11% of that one's binding against free atoms). It found 6 forms that the first hadn't, and missed 3. With a denser mesh (and a metal one layer thicker) or a wider sheet, the binding per atom of 12 clusters of four against free atoms moved by at most 0.09 eV (2%). Heaped less flat moved by at most 0.11 eV (10% of its mean size), but for one case whose new search missed the lowest heap, by 2.0 eV.", "energies_eV": {"heaped less flat, for the whole cluster (positive if flat is lower)": {"r²SCAN+rVV10": 0.4, "RPBE": 0.1, "PBEsol": -0.02}, "binding per atom, against lone adatoms": {"r²SCAN+rVV10": 0.65, "PBEsol": 0.63}, "binding of the last atom, against a lone adatom": {"r²SCAN+rVV10": 1.31, "PBEsol": 1.26}, "binding per atom, against free atoms": {"r²SCAN+rVV10": 0.8, "RPBE": 0.49, "PBEsol": 0.74}}, "agreement_on_the_sign": {"heaped less flat, for the whole cluster (positive if flat is lower)": "too close to tell, as a value is within 0.05 eV of zero", "binding per atom, against lone adatoms": "all 2 methods agree"}, "changes_of_form": ["The methods' values for the heaped cluster are of unlike magnetic states, whose atoms' moments sum to 10.6 μB in r²SCAN+rVV10, 0.1 μB in RPBE and 0.3 μB in PBEsol."], "structures_in_r²SCAN+rVV10": {"surface_cell_ang": [[10.35, 0.0], [-5.17, 8.96]], "flat": {"shape": "a line", "raised_atoms": 0, "distances_between_neighbours_ang": [2.86], "each_atom's_nearest_in_the_slab_ang": ["F 2.29, F 2.30", "F 2.17"], "heights_over_the_clean_slab's_highest_atom_but_H_ang": [1.99, 2.22], "largest_move_of_a_slab_atom_but_H_ang": 0.2, "bader_charge_e": 0.97, "atoms'_Hirshfeld_moments_muB": [5.3, 5.4], "moment_of_the_cell_muB": 10.9, "work_function_eV": 3.43, "binding_within_the_cluster_lifted_off_and_frozen_eV": 0.46, "binding_of_that_frozen_cluster_to_the_slab_eV": 1.15, "distance_to_its_periodic_image_ang": 7.5, "atoms_from_its_middle_ang": ["Mn 1.43 0.00 -0.11", "Mn -1.43 0.00 0.11"], "nearest_slab_atoms_ang": ["F -1.32 0.00 -2.06", "F 1.31 -1.39 -1.94", "F 1.31 1.39 -1.94", "F 3.82 0.00 -2.04", "Ti 2.17 0.00 -3.40"]}, "heaped": {"shape": "a line", "raised_atoms": 1, "distances_between_neighbours_ang": [2.85], "each_atom's_nearest_in_the_slab_ang": ["F 4.73", "F 2.28, F 2.28, F 2.28"], "heights_over_the_clean_slab's_highest_atom_but_H_ang": [4.63, 1.78], "largest_move_of_a_slab_atom_but_H_ang": 0.21, "bader_charge_e": 0.81, "atoms'_Hirshfeld_moments_muB": [5.6, 5.0], "moment_of_the_cell_muB": 10.7, "work_function_eV": 3.24, "binding_within_the_cluster_lifted_off_and_frozen_eV": 0.47, "binding_of_that_frozen_cluster_to_the_slab_eV": 0.73, "distance_to_its_periodic_image_ang": 10.3, "atoms_from_its_middle_ang": ["Mn 0.00 0.04 1.43", "Mn 0.00 -0.04 -1.43"], "nearest_slab_atoms_ang": ["F -0.80 -1.43 -3.04", "F 1.61 -0.04 -3.05", "F -0.80 1.35 -3.05", "Ti 0.00 -0.05 -4.52"]}}, "lone_adatom": {"binding_against_the_free_atom_eV": {"r²SCAN+rVV10": 0.15, "PBEsol": 0.11}, "in_r²SCAN+rVV10": {"each_atom's_nearest_in_the_slab_ang": ["F 2.29"], "heights_over_the_clean_slab's_highest_atom_but_H_ang": [2.38], "largest_move_of_a_slab_atom_but_H_ang": 0.1, "bader_charge_e": 0.33, "atoms'_Hirshfeld_moments_muB": [5.2], "moment_of_the_cell_muB": 5.2, "work_function_eV": 4.1}}, "free_atom's_unpaired_electrons": {"r²SCAN+rVV10": 5.0, "RPBE": 5.0, "PBEsol": 5.0}, "clean_slab_in_r²SCAN+rVV10": {"work_function_eV": 4.28}, "run_times": ["relaxations with a learned potential, and not DFT, 6 runs (109 to 110 atoms): 1 to 15 s each on one shared H100.", "search for a cluster's structures on the learned potential PET-MAD-S v1.6.0, 2 runs (109 to 110 atoms): 188 to 725 s each on 8 vCPUs (AMD EPYC, Intel Xeon).", "search for a cluster's structures on the learned potential PET-OMat-S v1.0.0, 2 runs (109 to 110 atoms): 117 to 295 s each on 8 vCPUs (AMD EPYC, Intel Xeon).", "r²SCAN+rVV10 points of a first look at a cluster, in the DFT code, 7 runs (109 to 110 atoms): 14 to 19 s each on one H100.", "r²SCAN+rVV10 points of a first look at a cluster (first steps chosen on PET-MAD-S v1.6.0, corrected to them), in the DFT code, 9 runs (109 to 110 atoms): 23 to 53 s each on one H100.", "r²SCAN+rVV10 points of a first look at a cluster (first steps chosen on PET-OMat-S v1.0.0, corrected to them), in the DFT code, 9 runs (109 to 110 atoms): 17 to 51 s each on one H100.", "r²SCAN+rVV10 points that relax a cluster (first steps chosen on PET-OMat-S v1.0.0, corrected to them), in the DFT code, 5 runs (110 atoms): 27 to 41 s each on one H100.", "r²SCAN+rVV10 points that relax a cluster (first steps chosen on PET-MAD-S v1.6.0, corrected to them), in the DFT code, 2 runs (109 to 110 atoms): 32 to 107 s each on one H100.", "r²SCAN+rVV10 points that relax a cluster, with the search for lower states, in the DFT code, 5 runs (109 to 110 atoms): 41 to 241 s each on one H100.", "r²SCAN+rVV10 points that relax a cluster, with the search for lower states (first steps chosen on PET-OMat-S v1.0.0, corrected to them), in the DFT code, 2 runs (109 to 110 atoms): 66 to 113 s each on one H100.", "RPBE points that relax a cluster, with the search for lower states, in the DFT code, 2 runs (110 atoms): 79 to 126 s each on one H100.", "PBEsol points that relax a cluster, with the search for lower states, in the DFT code, 2 runs (110 atoms): 64 to 131 s each on one H100.", "r²SCAN+rVV10 single points of a cluster lifted off its slab, with the search for lower states, in the DFT code, 2 runs (2 atoms): 14 s each on one H100.", "r²SCAN+rVV10 relaxation of a clean slab (108 atoms): 663 s on 16 vCPUs (AMD EPYC).", "test of whether clusters break a slab's bonds, on the learned potential PET-MAD-S v1.6.0 (112 atoms): 437 s on 4 vCPUs (AMD EPYC).", "test of whether clusters break a slab's bonds, on the learned potential PET-OMat-S v1.0.0 (112 atoms): 136 s on 4 vCPUs (Intel Xeon).", "drawing of a cluster's random starts, 14 runs (109 to 114 atoms): 3 to 4 s each on 4 vCPUs (AMD EPYC, Intel Xeon).", "r²SCAN+rVV10 points that relax a cluster, with the search for lower states (first steps chosen on PET-MAD-S v1.6.0, corrected to them), in the DFT code (109 atoms): 59 s on one H100.", "RPBE relaxation of a clean slab, 2 runs (108 atoms): 31 to 391 s each on 16 vCPUs (AMD EPYC).", "RPBE points that relax a cluster, with the search for lower states (first steps chosen on PET-OMat-S v1.0.0, corrected to them), in the DFT code (109 atoms): 95 s on one H100.", "PBEsol relaxation of a clean slab, 2 runs (108 atoms): 29 to 458 s each on 16 vCPUs (AMD EPYC).", "PBEsol points that relax a cluster, with the search for lower states (first steps chosen on PET-OMat-S v1.0.0, corrected to them), in the DFT code (109 atoms): 53 s on one H100.", "r²SCAN+rVV10 single point of a clean slab, with the search for lower states, in the DFT code (108 atoms): 564 s on 16 vCPUs (AMD EPYC).", "r²SCAN+rVV10 states of a free atom in the DFT code (1 atoms): 38 s on 8 vCPUs (AMD EPYC).", "RPBE single point of a clean slab, with the search for lower states, in the DFT code (108 atoms): 277 s on 16 vCPUs (AMD EPYC).", "RPBE states of a free atom in the DFT code (1 atoms): 37 s on 8 vCPUs (Intel Xeon).", "PBEsol single point of a clean slab, with the search for lower states, in the DFT code (108 atoms): 286 s on 16 vCPUs (AMD EPYC).", "PBEsol states of a free atom in the DFT code (1 atoms): 24 s on 8 vCPUs (Intel Xeon)."]}